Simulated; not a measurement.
{"material": "Cmc2₁ Ca₃Ti₂O₇(100) on F-43m CuBr(100)", "family": "junctions of semiconductors and insulators", "design": {"substrate": "CuBr", "film": "Ca3Ti2O7", "fit": 1}, "method": "One abrupt interface between two stoichiometric slabs in vacuum, at 0 K, with the film strained to the substrate. Indices are on the axes of each space group's standard setting. Each crystal was relaxed beforehand in r²SCAN+rVV10 in VASP. The learned potential PET-MAD ranked its faces and endings, and with D3 chose the arrangement, and but for magnetic metals and some other magnets set the film's thinning and inner displacements and each slab's far face, which DFT holds as they are. r²SCAN+rVV10 in our DFT code (PAW, 480 eV, dipole correction) relaxed up to 6 Å on each side of the interface, and the same atoms of each slab alone, for up to three pairs of endings. The values are those of the pair with the highest work of separation less the cost of its two cuts, which is the potential's less what the bare slabs gain in DFT. Band edges are those of the unstrained bulk crystals in HSE06, plus any spin–orbit shift from r²SCAN in VASP, lined up by the atoms' potentials in each slab's middle, and followed to the interface along any field there.", "check_against_measurements": {"summary": "The valence offsets were compared with published measurements on 103 pairs, whatever face was measured, and the conduction offsets on 40, many of them derived from measured gaps. They were 0.91 and 0.93 eV off (root mean square). Half of the valence offsets were within 0.38 eV, but 19 missed by over 1 eV, and the worst by 3.9 eV. Sorted afterwards, those with a face that is said to be made neutral by a partly filled plane, or with a warning of a field, did no better than predicting no change, and those with a gap of over 6 eV were about 1.2 eV off. The work and the dipole are unchecked. About a fifth of the library was added after this comparison: most of its magnets, ordered alloys and semimetals, every crystal of over 24 atoms, and those with Pr, Nd or a noble gas.", "properties": {"valence offset": {"bar": "missed, with a mean error in a change of 0.92 eV, against a bar of 0.35 and 1.76 for predicting no change", "least_change_taken_as_resolved": "0.95 eV"}, "conduction offset": {"bar": "missed, with a mean error in a change of 0.70 eV, against a bar of 0.35 and 1.42 for predicting no change", "least_change_taken_as_resolved": "0.95 eV"}}}, "known_limit": "Our DFT code often warns that a k-mesh, which is shifted off Γ, lacks the crystal's symmetry. For 107 bulk crystals with that warning, the HSE06 gaps were within 0.1 eV of VASP's. Its effect on the slabs is untested.", "warnings": ["Nothing tests how far the two crystals would react in time, or whether this interface could be grown. Other faces, endings or oxygen contents can give very different values."], "caution": "Some of these results are doubtful; see the notes after them.", "substrate": {"formula": "CuBr", "space_group": "F-43m", "lattice_lengths_A": [5.624, 5.624, 5.624], "face": "(100)", "cells_in_the_ending": 2, "outer_planes_before_relaxing": "Cu, Br₂ at 1.4 Å, Cu₂ at 2.8 Å", "on_the_relaxed_bare_face": "each element's outermost atom lies at a depth of 0.0 Å for Br and 0.4 Å for Cu", "hse06_gap_eV": 2.19, "r2scan_rvv10_gap_without_spin_orbit_coupling_eV": 0.88, "spin_orbit_coupling_included": true, "bare_ionisation_energy_eV": 5.79, "bare_electron_affinity_eV": 3.61}, "film": {"formula": "Ca3Ti2O7", "space_group": "Cmc2_1", "lattice_lengths_A": [19.41, 5.4, 5.436], "face": "(100)", "cells_in_the_ending": 1, "outer_planes_before_relaxing": "Ca₂O₂, Ti₂O₂ at 1.8 Å, O₂ at 2.2 Å", "on_the_relaxed_bare_face": "each element's outermost atom lies at a depth of 0.0 Å for O, 0.2 Å for Ca and 1.8 Å for Ti", "note": "The lattice lengths are the unstrained crystal's, and the bare levels the strained film's.", "hse06_gap_eV": 4.03, "r2scan_rvv10_gap_without_spin_orbit_coupling_eV": 2.87, "spin_orbit_coupling_included": false, "bare_ionisation_energy_eV": 5.54, "bare_electron_affinity_eV": 1.5}, "fit": "1 cell of Ca₃Ti₂O₇(100) on 2 of CuBr(100), with [001] along [001], in 31.6 Å² and 80 atoms; the film is strained by +4.2% and +3.5% in the plane and −2.9% along its normal", "values": {"valence_offset_eV": -1.82, "conduction_offset_eV": 0.02, "work_of_separation_J_per_m2": 0.86, "shortest_distance_across_A": 1.85, "interface_dipole_eV": -2.08, "alignment": "between types I and II, as the two conduction edges are nearly level"}, "standard_errors": {}, "definitions": {"valence_offset_eV": "The film's valence edge less the substrate's.", "conduction_offset_eV": "The film's conduction edge less the substrate's.", "work_of_separation_J_per_m2": "The energy to part the interface into two relaxed slabs, with the film still strained.", "shortest_distance_across_A": "The shortest distance between an atom of the substrate and one of the film.", "interface_dipole_eV": "How far joining raises the film's levels against the substrate's, from where a common vacuum level puts them."}, "search": ["the learned potential PET-MAD, with D3's dispersion, relaxed 32 placings of 2 pairs of endings, and has a work of separation of 0.92 J/m² for this one", "CuBr(100) is made neutral by a partly filled outer plane, and ends, before relaxing and in 2 cells of its face, in Cu, Br₂ at 1.4 Å, Cu₂ at 2.8 Å", "Ca₃Ti₂O₇ ends, before relaxing and in one cell of its face, in Ca₂O₂, Ti₂O₂ at 1.8 Å, O₂ at 2.2 Å"], "other_endings": ["in the same DFT with CuBr ending in Br, Cu₂ at 1.4 Å, Br₂ at 2.8 Å, which ranks 0.76 J/m² behind: valence offset +0.85 eV, conduction offset +2.70 eV, dipole +0.00 eV and work of separation 0.24 J/m², with a bare ionisation energy of 6.39 eV for CuBr and O–Br nearest across (its joined cell's furthest atom, of Cu, moved 0.97 Å)"], "bonding": "shortest distance across 1.85 Å (O–Cu, the film's atom first); contacts within 1.17 times their covalent radii and 0.7 Å of both atoms' shortest: O–Cu 3.2 per nm² at 1.85 Å, Ca–Br 6.3 per nm² at 2.96–3.01 Å", "structure": {"cell_A": [[3.976, 3.976, 0.0], [-3.976, 3.976, 0.0], [0.0, 0.0, 53.76]], "symbols": "Cu Br Br Cu Cu Br Br Cu Cu Br Br Cu Cu Br Br Cu Cu Br Br Cu Cu Br Br Cu Cu Br Br Cu Cu Br Br Cu O O Ca Ca O O Ti Ti O O Ca Ca O O O O Ti Ti O O Ca Ca O O O O Ca Ca O O Ti Ti O O Ca Ca O O O O Ti Ti O O Ca Ca O O", "substrate_atoms": 32, "positions_from_the_learned_potential_A": [[-3.95, 3.95, 7.76], [1.78, 3.98, 7.29], [-1.72, 3.98, 7.27], [1.97, 1.98, 8.65], [1.96, 5.99, 8.65], [-0.01, 1.99, 10.19], [-0.01, 5.96, 10.19], [-3.98, 3.98, 11.59], [0.0, 3.98, 11.59], [1.99, 3.98, 13.0], [-1.99, 3.98, 13.0], [1.99, 1.99, 14.4], [-1.99, 1.99, 14.4], [0.0, 1.99, 15.81], [0.0, 5.96, 15.81], [-3.98, 3.98, 17.21], [0.0, 3.98, 17.21], [1.99, 3.98, 18.62], [-1.99, 3.98, 18.62], [-1.99, 5.96, 20.02], [-1.99, 1.99, 20.02], [-0.0, 1.99, 21.43], [-0.0, 5.96, 21.43], [3.95, 3.98, 22.84], [0.02, 3.98, 22.84], [1.99, 3.85, 24.24], [-1.99, 4.02, 24.21], [-2.03, 5.81, 25.89], [-1.9, 1.92, 25.43], [-0.11, 2.2, 27.05], [0.12, 6.12, 26.91], [-1.08, 4.42, 28.03], [0.01, 2.24, 46.49], [0.63, 5.59, 46.49], [2.58, 4.41, 46.24], [-1.18, 4.19, 46.24], [-1.55, 6.37, 44.98], [-3.19, 4.04, 44.99], [0.57, 2.18, 44.71], [0.57, 6.17, 44.71], [-1.59, 1.78, 44.36], [0.17, 3.99, 44.36], [-1.6, 3.98, 42.78], [2.37, 3.99, 42.78], [0.16, 6.38, 42.8], [0.78, 1.76, 42.8], [0.21, 4.0, 41.24], [-1.58, 1.81, 41.23], [0.57, 6.15, 40.91], [0.55, 2.18, 40.91], [-3.23, 4.03, 40.64], [-1.56, 6.32, 40.65], [-1.27, 4.21, 39.29], [2.59, 4.31, 39.29], [0.64, 5.64, 39.07], [0.06, 2.24, 39.07], [-1.93, 4.23, 37.12], [2.63, 3.65, 37.12], [0.6, 6.3, 36.89], [0.72, 2.22, 36.9], [0.43, 4.33, 35.54], [-1.24, 2.04, 35.54], [-1.44, 4.17, 35.27], [2.56, 4.16, 35.28], [-3.56, 3.8, 34.95], [-1.78, 5.99, 34.95], [0.41, 2.02, 33.4], [0.42, 6.0, 33.38], [2.13, 4.37, 33.4], [-1.22, 3.73, 33.38], [-1.82, 5.97, 31.83], [-3.56, 3.78, 31.8], [2.56, 4.18, 31.46], [-1.43, 4.17, 31.52], [-1.22, 2.06, 31.2], [0.41, 4.39, 31.22], [0.77, 2.23, 29.88], [0.6, 6.38, 29.87], [2.59, 3.61, 29.74], [-1.99, 4.23, 29.64]], "relaxed_positions_A": [[-3.95, 3.95, 7.76], [1.78, 3.98, 7.29], [-1.72, 3.98, 7.27], [1.97, 1.98, 8.65], [1.96, 5.99, 8.65], [-0.01, 1.99, 10.19], [-0.01, 5.96, 10.19], [-3.98, 3.98, 11.59], [0.0, 3.98, 11.59], [1.99, 3.98, 13.0], [-1.99, 3.98, 13.0], [1.99, 1.99, 14.4], [-1.99, 1.99, 14.4], [0.0, 1.99, 15.81], [0.0, 5.96, 15.81], [-3.98, 3.98, 17.21], [0.0, 3.98, 17.21], [1.99, 3.98, 18.62], [-1.99, 3.98, 18.62], [-1.99, 5.96, 20.02], [-1.99, 1.99, 20.02], [0.0, 1.99, 21.43], [0.0, 5.96, 21.43], [3.95, 3.98, 22.84], [0.02, 3.99, 22.84], [1.99, 3.84, 24.24], [-1.99, 4.02, 24.22], [-2.04, 5.82, 25.91], [-1.9, 1.92, 25.42], [-0.12, 2.19, 27.07], [0.13, 6.12, 26.92], [-1.12, 4.45, 28.01], [0.02, 2.24, 46.49], [0.63, 5.6, 46.49], [2.58, 4.41, 46.25], [-1.17, 4.2, 46.25], [-1.54, 6.37, 44.98], [-3.19, 4.04, 44.99], [0.58, 2.18, 44.71], [0.57, 6.17, 44.71], [-1.59, 1.78, 44.37], [0.17, 4.0, 44.36], [-1.6, 3.99, 42.78], [2.37, 4.0, 42.78], [0.17, 6.38, 42.8], [0.79, 1.76, 42.8], [0.22, 4.01, 41.24], [-1.57, 1.82, 41.24], [0.57, 6.16, 40.91], [0.56, 2.18, 40.92], [-3.22, 4.03, 40.65], [-1.55, 6.33, 40.65], [-1.26, 4.21, 39.29], [2.59, 4.32, 39.29], [0.65, 5.65, 39.07], [0.06, 2.25, 39.07], [-1.93, 4.24, 37.12], [2.64, 3.66, 37.12], [0.6, 6.3, 36.9], [0.73, 2.23, 36.9], [0.44, 4.34, 35.54], [-1.23, 2.04, 35.54], [-1.43, 4.17, 35.28], [2.56, 4.17, 35.28], [-3.56, 3.81, 34.96], [-1.77, 6.0, 34.95], [0.38, 1.97, 33.4], [0.38, 5.98, 33.39], [2.16, 4.4, 33.4], [-1.18, 3.76, 33.38], [-1.82, 5.97, 31.84], [-3.55, 3.78, 31.81], [2.56, 4.18, 31.47], [-1.42, 4.16, 31.53], [-1.2, 2.07, 31.2], [0.42, 4.4, 31.21], [0.77, 2.23, 29.89], [0.6, 6.38, 29.87], [2.6, 3.6, 29.75], [-1.99, 4.23, 29.63]], "largest_force_eV_per_A": 0.035}, "notes_on_the_results": {"warnings": ["CuBr's bare levels, and so the dipole, are those of its partly filled plane, and may be far from a real surface's. So may the line-up, where the crystals hardly bond.", "The joined cell has rearranged, moving an atom of Cu in CuBr by 1.3 Å, and another search could end elsewhere.", "Alone, the slab of CuBr has rearranged, moving an atom of Cu by 1.7 Å. Its bare levels are that slab's, and the work is measured against it."]}, "run_times": ["structure search with the learned potential PET-MAD and D3 (80 atoms): 168 s on 16 vCPUs (Intel Xeon).", "r²SCAN+rVV10 potentials and edges of a bulk crystal in our DFT code, 2 runs (2 to 24 atoms): 6 to 9 s each on 16 vCPUs (AMD EPYC).", "HSE06 band edges of a bulk crystal in our DFT code (2 atoms): 6 s on 16 vCPUs (AMD EPYC).", "HSE06 band edges of a bulk crystal in our DFT code (24 atoms): 19 s on 60 vCPUs (AMD EPYC).", "r²SCAN+rVV10 relaxation of a slab in our DFT code, 5 runs (32 to 80 atoms): 22 to 408 s each on 16 vCPUs (AMD EPYC, Intel Xeon).", "r²SCAN+rVV10 single point of a slab in our DFT code, 5 runs (32 to 80 atoms): 28 to 122 s each on 16 vCPUs (AMD EPYC, Intel Xeon)."]}